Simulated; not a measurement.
{"material": "Pm-3m NiAl(111) on I-43d Bi₄Ge₃O₁₂(110)", "family": "metals on semiconductors and insulators", "design": {"substrate": "Bi4Ge3O12", "film": "NiAl", "fit": 1}, "method": "One abrupt interface between two stoichiometric slabs in vacuum, at 0 K, with the film strained to the substrate. Indices are on the axes of each space group's standard setting. Each crystal was relaxed beforehand in r²SCAN+rVV10 in VASP. The learned potential PET-MAD ranked its faces and endings, and with D3 chose the arrangement, and but for magnetic metals and some other magnets set the film's thinning and inner displacements and each slab's far face, which DFT holds as they are. r²SCAN+rVV10 in our DFT code (PAW, 480 eV, dipole correction) relaxed up to 6 Å on each side of the interface, and the same atoms of each slab alone, for up to three pairs of endings. The values are those of the pair with the highest work of separation less the cost of its two cuts, which is the potential's less what the bare slabs gain in DFT. Band edges are those of the unstrained bulk crystals in HSE06, plus any spin–orbit shift, lined up by the atoms' potentials in each slab's middle, and followed to the interface along any field there. The spin–orbit shifts of Bi₄Ge₃O₁₂ are HSE06's own, on that build. They're how far the whole zone's edges move, against the mean potential, when the coupling is turned on.", "check_against_measurements": {"summary": "The barriers were compared with published measurements on 249 pairs, whatever face was measured and with a pair's two barriers related by its measured gap, and were 0.45 eV off for electrons and 0.53 for holes (root mean square), with the largest misses on wide gaps. Their differences between two substrates under one metal beat predicting none, though for electrons only narrowly without the gaps of over 5 eV, but those between two metals on one substrate didn't: they were 0.44 eV off against 0.38, though 70% of those measured at 0.2 eV or more had the right sign. The works were compared with those of 62 pairs, mostly from liquid drops on ceramics or glass and then raised by 28% (the median by which the solid metals' calculated surface energies exceed their liquids' measured surface tensions), and were 0.76 J/m² too high on average, most of all on nitrides, SiC and diamond, and their differences were worse than predicting none (1.04 against 0.54 J/m²). The dipole is unchecked. Where two metals' barriers were calculated to differ by 0.65 eV or more, the measured difference was typically a third of that, so a ranking of metals is the calculation's, and may not hold in real contacts. The 25 electron barriers that were calculated at 0.6 eV or less, with 1.5 eV or more for holes, were 0.5 eV too low on average. About a fifth of the library was added after this comparison: most of its magnets, ordered alloys and semimetals, every crystal of over 24 atoms, and those with Pr, Nd or a noble gas. Eleven electron barriers with those metals, seven of them Cr's, were then 0.77 eV off, or 0.43 without Cr on BN, which was 2.2 eV too low. Three more were stopped unfinished.", "properties": {"electron barrier": {"bar": "missed, with an error in a change of substrate of 0.63 eV, against a bar of 0.40 and 1.31 for predicting no change", "least_change_taken_as_resolved": "0.65 eV"}, "hole barrier": {"bar": "missed, with an error in a change of substrate of 0.80 eV, against a bar of 0.40 and 1.71 for predicting no change", "least_change_taken_as_resolved": "0.8 eV"}}, "failed": {"a barrier's change between two metals on one substrate": "an error of 0.44 eV, against a bar of 0.40 and 0.38 for predicting no change", "work of separation": "an error in a change of 1.04 J/m², against a bar of 0.45 and 0.54 for predicting no change"}}, "known_limit": "Against measurements of liquid metals on crystals with a gap, this method's works of separation did worse than predicting no change. They are those of ideal, clean faces, and can be many times the measured ones, above all on diamond, SiC and nitrides.", "warnings": ["Only those faces of Bi₄Ge₃O₁₂ that have small cells were tried, so it may have one of lower energy.", "Nothing tests how far the two crystals would react in time, or whether this interface could be grown. Other faces, endings or oxygen contents can give very different values."], "caution": "Some of these results are doubtful; see the notes after them.", "substrate": {"formula": "Bi4Ge3O12", "space_group": "I-43d", "lattice_lengths_A": [10.468, 10.468, 10.468], "face": "(110)", "cells_in_the_ending": 1, "outer_planes_before_relaxing": "Bi, O₂ at 0.5 Å, GeO₂ at 1.1 Å, BiO at 1.3 Å (the cut goes through a plane of Bi₂, and leaves it partly filled, with Bi)", "on_the_relaxed_bare_face": "each element's outermost atom lies at a depth of 0.0 Å for O, 0.1 Å for Bi and 1.4 Å for Ge", "hse06_gap_eV": 4.44, "r2scan_rvv10_gap_without_spin_orbit_coupling_eV": 4.15, "spin_orbit_coupling_included": true, "bare_ionisation_energy_eV": 7.29, "bare_electron_affinity_eV": 2.85}, "film": {"formula": "NiAl", "space_group": "Pm-3m", "lattice_lengths_A": [2.857, 2.857, 2.857], "face": "(111)", "cells_in_the_ending": 1, "outer_planes_before_relaxing": "Al, Ni at 0.8 Å, Al at 1.6 Å, Ni at 2.5 Å", "on_the_relaxed_bare_face": "each element's outermost atom lies at a depth of 0.0 Å for Al and 0.9 Å for Ni", "note": "The lattice lengths are the unstrained crystal's, and the bare levels the strained film's.", "bare_work_function_eV": 4.35}, "fit": "11 cells of NiAl(111) on 2 of Bi₄Ge₃O₁₂(110), with [2-31] along [001], in 155.0 Å² and 344 atoms; the film is strained by +3.1% and −3.3% in the plane and +0.3% along its normal", "values": {"electron_barrier_eV": 1.34, "hole_barrier_eV": 3.1, "work_of_separation_J_per_m2": 2.4, "shortest_distance_across_A": 1.74, "interface_dipole_eV": 0.17}, "standard_errors": {}, "definitions": {"electron_barrier_eV": "The substrate's conduction edge less the Fermi level.", "hole_barrier_eV": "The Fermi level less the substrate's valence edge.", "work_of_separation_J_per_m2": "The energy to part the interface into two relaxed slabs, with the film still strained.", "shortest_distance_across_A": "The shortest distance between an atom of the substrate and one of the film.", "interface_dipole_eV": "How far joining raises the film's levels against the substrate's, from where a common vacuum level puts them."}, "search": ["the learned potential PET-MAD, with D3's dispersion, relaxed 128 placings of 4 pairs of endings, and has a work of separation of 2.53 J/m² for this one", "Bi₄Ge₃O₁₂ ends, before relaxing and in one cell of its face, in Bi, O₂ at 0.5 Å, GeO₂ at 1.1 Å, BiO at 1.3 Å (the cut goes through a plane of Bi₂, and leaves it partly filled, with Bi)", "NiAl ends, before relaxing and in one cell of its face, in Al, Ni at 0.8 Å, Al at 1.6 Å, Ni at 2.5 Å"], "other_endings": ["in the same DFT with Bi₄Ge₃O₁₂ ending in O, Bi at 0.6 Å, O at 1.0 Å, GeO₂ at 1.7 Å (the cut goes through a plane of GeO₂, and leaves it partly filled, with O), which ranks 0.37 J/m² behind: electron barrier 1.16 eV, hole barrier 3.28 eV, dipole +0.26 eV and work of separation 1.94 J/m², with a bare ionisation energy of 7.37 eV for Bi₄Ge₃O₁₂ and Al–O nearest across (its joined cell's furthest atom, of O, moved 2.31 Å; less sure, for a rearranged joined cell)", "in the same DFT with NiAl ending in Ni, Al at 0.8 Å, Ni at 1.6 Å, Al at 2.5 Å, which ranks 0.81 J/m² behind: electron barrier 1.77 eV, hole barrier 2.67 eV, dipole −0.16 eV and work of separation 1.59 J/m², with a bare work function of 4.45 eV for NiAl and Al–O nearest across (its joined cell's furthest atom, of Bi, moved 2.06 Å; less sure, for a rearranged joined cell and a rearranged bare slab)"], "bonding": "shortest distance across 1.74 Å (Al–O, the film's atom first); contacts within 1.17 times their covalent radii and 0.7 Å of both atoms' shortest: Al–O 8.4 per nm² at 1.74–1.89 Å, Ni–O 0.6 per nm² at 2.22 Å, Ni–Ge 1.3 per nm² at 2.34–2.36 Å, Ni–Bi 3.9 per nm² at 2.55–2.99 Å, Al–Ge 0.6 per nm² at 2.81 Å, Al–Bi 2.6 per nm² at 2.84–3.09 Å", "structure": {"cell_A": [[6.044, 8.547, 0.0], [-12.087, 8.547, 0.0], [0.0, 0.0, 43.2]], "symbols": "Bi O O Ge O O Bi O O Ge O O Bi O O Ge O O Bi Bi O O Ge O O Bi O O Ge O O Bi O O Ge O O Bi Bi O O Ge O O Bi O O Ge O O Bi O O Ge O O Bi Bi O O Ge O O Bi O O Ge O O Bi O O Ge O O Bi Bi O O Ge O O Bi O O Ge O O Bi O O Ge O O Bi Bi O O Ge O O Bi O O Ge O O Bi O O Ge O O Bi Bi O O Ge O O Bi O O Ge O O Bi O O Ge O O Bi Bi O O Ge O O Bi O O Ge O O Bi O O Ge O O Bi Bi O O Ge O O Bi O O Ge O O Bi O O Ge O O Bi Bi O O Ge O O Bi O O Ge O O Bi O O Ge O O Bi Ni Al Ni Al Ni Al Ni Al Ni Al Ni Al Ni Al Ni Al Ni Al Ni Al Ni Al Ni Al Ni Al Ni Al Ni Al Ni Al Ni Al Ni Al Ni Al Ni Al Ni Al Ni Al Ni Al Ni Al Ni Al Ni Al Ni Al Ni Al Ni Al Ni Al Ni Al Ni Al Ni Al Ni Al Ni Al Ni Al Ni Al Ni Al Ni Al Ni Al Ni Al Ni Al Ni Al Ni Al Ni Al Ni Al Ni Al Ni Al Ni Al Ni Al Ni Al Ni Al Ni Al Ni Al Ni Al Ni Al Ni Al Ni Al Ni Al Ni Al Ni Al Ni Al Ni Al Ni Al Ni Al Ni Al Ni Al Ni Al Ni Al Ni Al Ni Al Ni Al Ni Al Ni Al Ni Al Ni Al Ni Al", "substrate_atoms": 190, "positions_from_the_learned_potential_A": [[-7.01, 13.74, 6.85], [-8.32, 12.12, 7.05], [-1.29, 8.08, 6.82], [-0.75, 3.34, 7.78], [-0.35, 1.88, 7.07], [-5.43, 12.35, 7.81], [0.61, 7.35, 7.46], [-7.6, 9.26, 7.72], [3.97, 7.1, 7.34], [-8.3, 10.78, 8.19], [0.28, 4.64, 8.17], [-9.98, 10.58, 8.69], [-11.37, 8.97, 8.38], [-7.23, 13.98, 8.96], [2.05, 6.43, 9.33], [3.72, 6.84, 9.05], [-0.5, 7.62, 9.31], [-7.47, 11.21, 9.71], [-5.93, 12.71, 10.22], [1.54, 4.26, 9.97], [-0.16, 2.74, 10.22], [4.17, 7.86, 10.4], [-0.71, 6.9, 10.89], [-5.42, 15.05, 11.08], [0.08, 5.37, 11.17], [-7.07, 9.25, 11.16], [-5.53, 10.76, 11.56], [-7.49, 13.34, 11.59], [-0.76, 2.14, 11.78], [-0.09, 8.08, 12.02], [-0.09, 0.56, 12.18], [-7.05, 15.67, 12.39], [2.07, 4.04, 12.42], [-8.11, 10.55, 12.59], [-8.31, 12.29, 12.7], [2.93, 8.45, 12.99], [-0.56, 3.11, 13.23], [0.51, 4.98, 13.63], [-10.07, 9.25, 13.63], [-2.07, 7.38, 14.03], [-7.65, 12.73, 14.27], [2.27, 8.01, 14.55], [2.46, 6.27, 14.67], [0.56, 8.31, 14.84], [-5.54, 11.4, 14.87], [-1.61, 4.83, 15.08], [1.42, 3.81, 15.24], [-2.27, 6.41, 15.48], [-5.95, 9.01, 15.72], [-7.0, 15.06, 15.88], [3.53, 4.99, 16.09], [-10.48, 9.71, 16.12], [-3.97, 10.82, 16.29], [0.76, 2.67, 16.4], [-6.6, 11.99, 16.69], [-1.42, 6.92, 16.93], [-9.07, 8.55, 17.33], [-4.54, 8.55, 17.33], [3.12, 6.92, 17.73], [0.95, 3.44, 17.97], [-6.8, 11.22, 18.25], [-8.51, 10.82, 18.37], [-5.95, 9.71, 18.54], [-1.0, 4.99, 18.57], [0.56, 6.51, 18.78], [-10.48, 9.01, 18.94], [2.27, 6.42, 19.19], [-6.14, 12.3, 19.49], [2.95, 4.86, 19.64], [2.01, 2.9, 19.77], [5.05, 8.27, 19.92], [-1.97, 6.26, 20.08], [-2.24, 7.99, 20.07], [-0.07, 4.12, 20.26], [2.43, 7.41, 20.64], [-5.55, 9.04, 21.07], [-6.95, 13.46, 21.14], [-7.99, 11.61, 21.64], [-1.61, 8.49, 21.63], [-0.78, 3.73, 21.81], [-0.32, 2.03, 21.91], [-5.21, 13.03, 22.33], [0.29, 7.13, 22.31], [-7.84, 8.95, 22.36], [4.02, 8.41, 23.07], [-8.13, 10.56, 23.01], [-0.07, 4.94, 22.86], [-9.73, 10.68, 23.74], [0.18, 0.62, 23.46], [4.18, 5.92, 24.19], [1.52, 7.08, 24.2], [3.28, 7.45, 24.45], [-0.93, 7.6, 24.04], [-6.91, 10.74, 24.22], [-4.08, 12.64, 25.52], [-3.99, 5.19, 6.85], [0.75, 12.12, 7.05], [-10.35, 8.08, 6.82], [-3.78, 11.89, 7.78], [-3.37, 10.43, 7.07], [-2.4, 3.8, 7.81], [-8.46, 7.35, 7.46], [1.47, 9.26, 7.72], [-5.09, 7.1, 7.34], [0.76, 10.78, 8.19], [-2.74, 13.19, 8.17], [-0.92, 10.58, 8.69], [-2.3, 8.97, 8.38], [-4.21, 5.43, 8.96], [-7.02, 6.43, 9.33], [-5.35, 6.84, 9.05], [-9.56, 7.62, 9.31], [1.59, 11.21, 9.71], [-2.91, 4.17, 10.22], [-1.48, 12.8, 9.97], [-3.19, 11.29, 10.22], [-4.9, 7.86, 10.4], [-3.73, 15.45, 10.89], [-2.4, 6.5, 11.08], [-2.94, 13.92, 11.17], [2.0, 9.25, 11.16], [-2.5, 2.21, 11.56], [-4.46, 4.8, 11.59], [-3.78, 10.68, 11.78], [-9.16, 8.08, 12.02], [-3.12, 9.11, 12.18], [-4.03, 7.13, 12.39], [-0.95, 12.58, 12.42], [0.95, 10.55, 12.59], [0.76, 12.29, 12.7], [-6.14, 8.45, 12.99], [-3.58, 11.65, 13.23], [-2.52, 13.52, 13.63], [-1.0, 9.25, 13.63], [-5.09, 15.93, 14.03], [-4.63, 4.18, 14.27], [-6.8, 8.01, 14.55], [-6.6, 6.27, 14.67], [-8.51, 8.31, 14.84], [-2.52, 2.85, 14.87], [-4.63, 13.38, 15.08], [-1.61, 12.35, 15.24], [-5.29, 14.96, 15.48], [3.12, 9.01, 15.72], [-3.97, 6.51, 15.88], [-5.54, 4.99, 16.09], [-1.42, 9.71, 16.12], [-0.95, 2.28, 16.29], [-2.27, 11.22, 16.4], [-3.58, 3.44, 16.69], [-4.44, 15.47, 16.93], [-0.01, 8.55, 17.33], [4.52, 8.55, 17.33], [-5.95, 6.92, 17.73], [-2.07, 11.99, 17.97], [2.27, 11.22, 18.25], [0.56, 10.82, 18.37], [3.12, 9.71, 18.54], [-4.03, 13.54, 18.57], [-8.51, 6.51, 18.78], [-1.42, 9.01, 18.94], [-6.79, 6.37, 19.17], [-3.22, 3.85, 19.42], [-6.09, 4.81, 19.56], [-1.0, 11.44, 19.75], [-3.97, 8.2, 19.87], [-5.14, 14.81, 19.92], [-5.33, 16.54, 20.02], [-3.06, 12.7, 20.35], [-6.59, 7.26, 20.67], [3.4, 9.27, 21.04], [-3.92, 4.98, 21.14], [0.72, 12.16, 22.05], [-10.73, 8.34, 21.64], [-3.68, 12.31, 21.95], [-3.7, 10.56, 22.08], [-2.52, 3.63, 22.01], [-9.01, 7.18, 22.34], [1.26, 9.4, 22.37], [-4.33, 7.84, 22.98], [0.98, 10.88, 23.2], [-2.48, 13.1, 22.99], [-0.69, 11.2, 24.04], [-2.54, 9.2, 23.43], [-3.54, 5.33, 24.14], [-6.4, 6.04, 24.16], [-4.58, 6.74, 24.42], [-10.05, 7.66, 24.13], [1.61, 10.89, 24.87], [-0.52, 3.56, 24.87], [-0.77, 4.92, 36.38], [-3.1, 4.69, 35.86], [-1.62, 2.88, 35.02], [-0.66, 4.98, 34.12], [-3.01, 4.74, 33.32], [-1.52, 2.94, 32.52], [-0.56, 5.04, 31.67], [-2.92, 4.79, 30.83], [-1.41, 2.98, 30.07], [-0.49, 5.12, 29.21], [-2.89, 4.9, 28.23], [-1.33, 3.08, 27.64], [-0.49, 5.22, 26.82], [-2.84, 4.95, 25.75], [-1.32, 8.8, 36.38], [-3.65, 8.58, 35.86], [-2.17, 6.77, 35.02], [-1.21, 8.87, 34.12], [-3.56, 8.62, 33.32], [-2.07, 6.83, 32.52], [-1.11, 8.92, 31.67], [-3.47, 8.68, 30.89], [-2.01, 6.89, 30.06], [-1.0, 8.96, 29.24], [-3.36, 8.75, 28.48], [-1.93, 6.96, 27.53], [-0.95, 9.03, 26.9], [-3.34, 8.83, 26.14], [1.98, 11.13, 36.38], [-0.36, 10.91, 35.86], [1.13, 9.1, 35.02], [2.09, 11.2, 34.12], [-0.26, 10.96, 33.32], [1.23, 9.16, 32.52], [2.18, 11.25, 31.67], [-0.16, 11.02, 30.84], [1.32, 9.22, 30.02], [-3.76, 2.77, 29.19], [-0.04, 11.08, 28.29], [1.43, 9.24, 27.5], [-3.64, 2.81, 26.81], [-0.02, 10.94, 25.78], [-5.16, 10.36, 36.38], [-7.5, 10.13, 35.86], [-6.02, 8.32, 35.02], [-5.05, 10.42, 34.12], [-7.41, 10.18, 33.32], [-5.91, 8.38, 32.52], [-4.96, 10.48, 31.67], [-7.31, 10.24, 30.88], [-5.82, 8.44, 30.07], [-4.86, 10.54, 29.29], [-7.18, 10.32, 28.43], [-5.75, 8.53, 27.56], [-4.77, 10.56, 26.96], [-7.09, 10.34, 25.91], [-1.87, 12.69, 36.38], [-4.2, 12.46, 35.86], [-2.72, 10.65, 35.02], [-1.76, 12.75, 34.12], [-4.11, 12.51, 33.32], [-2.61, 10.71, 32.52], [-1.66, 12.81, 31.67], [-4.01, 12.57, 30.86], [-2.51, 10.78, 30.06], [-1.55, 12.86, 29.21], [-3.87, 12.62, 28.4], [-2.41, 10.84, 27.54], [-1.46, 12.89, 26.72], [-1.22, 12.95, 24.19], [-4.61, 6.47, 36.38], [-6.95, 6.25, 35.86], [-5.47, 4.44, 35.02], [-4.5, 6.54, 34.12], [-6.86, 6.29, 33.32], [-5.36, 4.5, 32.52], [-4.41, 6.59, 31.67], [-6.75, 6.34, 30.86], [-5.26, 4.55, 30.0], [-4.33, 6.65, 29.21], [-6.63, 6.41, 28.36], [-5.22, 4.61, 27.45], [-4.34, 6.77, 26.76], [-6.82, 6.54, 25.9], [-9.01, 11.91, 36.38], [0.74, 3.14, 35.86], [-9.86, 9.88, 35.02], [-8.9, 11.98, 34.12], [0.84, 3.18, 33.32], [-9.76, 9.94, 32.52], [-8.8, 12.03, 31.67], [0.94, 3.25, 30.83], [-9.66, 9.99, 30.06], [-8.73, 12.11, 29.27], [1.06, 3.34, 28.35], [-9.53, 10.04, 27.59], [-8.55, 12.12, 26.95], [-10.02, 11.35, 25.35], [-5.71, 14.24, 36.38], [-8.05, 14.02, 35.86], [-6.57, 12.21, 35.02], [-5.6, 14.31, 34.12], [-7.96, 14.06, 33.32], [-6.46, 12.27, 32.52], [-5.51, 14.36, 31.67], [-7.87, 14.14, 30.84], [-6.38, 12.34, 30.08], [-5.41, 14.43, 29.26], [-7.73, 14.23, 28.32], [-6.24, 12.38, 27.61], [-5.32, 14.48, 26.93], [-7.56, 13.98, 25.83], [-8.46, 8.03, 36.38], [-10.8, 7.8, 35.86], [-3.27, 14.54, 35.02], [-8.35, 8.09, 34.12], [-10.7, 7.85, 33.32], [-3.16, 14.6, 32.52], [-8.25, 8.14, 31.67], [-10.61, 7.91, 30.86], [-3.06, 14.65, 30.05], [-8.15, 8.19, 29.28], [-10.46, 7.96, 28.36], [-2.95, 14.67, 27.55], [-8.03, 8.26, 26.95], [-10.15, 7.9, 25.86], [2.53, 7.25, 36.38], [0.19, 7.02, 35.86], [1.67, 5.21, 35.02], [2.64, 7.32, 34.12], [0.29, 7.07, 33.32], [1.78, 5.28, 32.52], [2.73, 7.37, 31.67], [0.38, 7.13, 30.82], [1.86, 5.35, 30.0], [2.81, 7.41, 29.18], [0.52, 7.16, 28.13], [1.97, 5.36, 27.33], [3.08, 7.53, 26.79], [0.15, 7.27, 25.43], [-0.22, 1.03, 36.38], [3.49, 9.35, 35.86], [4.97, 7.54, 35.02], [-0.11, 1.1, 34.12], [3.58, 9.4, 33.32], [5.08, 7.61, 32.52], [-0.01, 1.15, 31.67], [3.67, 9.45, 30.86], [5.17, 7.69, 30.01], [0.11, 1.22, 29.17], [3.8, 9.52, 28.42], [5.38, 7.75, 27.44], [0.27, 1.32, 26.68], [3.93, 9.62, 26.02]], "relaxed_positions_A": [[-7.01, 13.74, 6.85], [-8.32, 12.12, 7.05], [-1.29, 8.08, 6.82], [-0.75, 3.34, 7.78], [-0.35, 1.88, 7.07], [-5.43, 12.35, 7.81], [0.61, 7.35, 7.46], [-7.6, 9.26, 7.72], [3.97, 7.1, 7.34], [-8.3, 10.78, 8.19], [0.28, 4.64, 8.17], [-9.98, 10.58, 8.69], [-11.37, 8.97, 8.38], [-7.23, 13.98, 8.96], [2.05, 6.43, 9.33], [3.72, 6.84, 9.05], [-0.5, 7.62, 9.31], [-7.47, 11.21, 9.71], [-5.93, 12.71, 10.22], [1.54, 4.26, 9.97], [-0.16, 2.74, 10.22], [4.17, 7.86, 10.4], [-0.71, 6.9, 10.89], [-5.42, 15.05, 11.08], [0.08, 5.37, 11.17], [-7.07, 9.25, 11.16], [-5.53, 10.76, 11.56], [-7.49, 13.34, 11.59], [-0.76, 2.14, 11.78], [-0.09, 8.08, 12.02], [-0.09, 0.56, 12.18], [-7.05, 15.67, 12.39], [2.07, 4.04, 12.42], [-8.11, 10.55, 12.59], [-8.31, 12.29, 12.7], [2.93, 8.45, 12.99], [-0.56, 3.11, 13.23], [0.51, 4.98, 13.63], [-10.07, 9.25, 13.63], [-2.07, 7.38, 14.03], [-7.65, 12.73, 14.27], [2.27, 8.01, 14.55], [2.46, 6.27, 14.67], [0.56, 8.31, 14.84], [-5.54, 11.4, 14.87], [-1.61, 4.83, 15.08], [1.42, 3.81, 15.24], [-2.27, 6.41, 15.48], [-5.95, 9.01, 15.72], [-7.0, 15.06, 15.88], [3.53, 4.99, 16.09], [-10.48, 9.71, 16.12], [-3.97, 10.82, 16.29], [0.76, 2.67, 16.4], [-6.6, 11.99, 16.69], [-1.42, 6.92, 16.93], [-9.07, 8.55, 17.33], [-4.54, 8.55, 17.33], [3.12, 6.92, 17.73], [0.95, 3.44, 17.97], [-6.8, 11.22, 18.25], [-8.51, 10.82, 18.37], [-5.95, 9.71, 18.54], [-1.0, 4.99, 18.57], [0.56, 6.51, 18.78], [-10.48, 9.01, 18.94], [2.27, 6.42, 19.2], [-6.17, 12.34, 19.47], [2.94, 4.85, 19.62], [2.02, 2.89, 19.78], [5.05, 8.26, 19.91], [-1.98, 6.24, 20.04], [-2.25, 7.98, 20.06], [-0.06, 4.13, 20.25], [2.45, 7.4, 20.64], [-5.5, 8.98, 21.21], [-6.95, 13.47, 21.14], [-7.98, 11.62, 21.63], [-1.6, 8.43, 21.61], [-0.79, 3.72, 21.79], [-0.3, 2.03, 21.87], [-5.21, 13.03, 22.3], [0.3, 7.13, 22.29], [-7.87, 8.96, 22.35], [4.03, 8.42, 23.09], [-8.14, 10.57, 23.01], [-0.1, 4.94, 22.84], [-9.76, 10.74, 23.71], [0.24, 0.67, 23.5], [4.21, 5.89, 24.15], [1.53, 7.07, 24.17], [3.29, 7.41, 24.44], [-0.91, 7.6, 24.02], [-6.91, 10.72, 24.23], [-4.1, 12.62, 25.52], [-3.99, 5.19, 6.85], [0.75, 12.12, 7.05], [-10.35, 8.08, 6.82], [-3.78, 11.89, 7.78], [-3.37, 10.43, 7.07], [-2.4, 3.8, 7.81], [-8.46, 7.35, 7.46], [1.47, 9.26, 7.72], [-5.09, 7.1, 7.34], [0.76, 10.78, 8.19], [-2.74, 13.19, 8.17], [-0.92, 10.58, 8.69], [-2.3, 8.97, 8.38], [-4.21, 5.43, 8.96], [-7.02, 6.43, 9.33], [-5.35, 6.84, 9.05], [-9.56, 7.62, 9.31], [1.59, 11.21, 9.71], [-2.91, 4.17, 10.22], [-1.48, 12.8, 9.97], [-3.19, 11.29, 10.22], [-4.9, 7.86, 10.4], [-3.73, 15.45, 10.89], [-2.4, 6.5, 11.08], [-2.94, 13.92, 11.17], [2.0, 9.25, 11.16], [-2.5, 2.21, 11.56], [-4.46, 4.8, 11.59], [-3.78, 10.68, 11.78], [-9.16, 8.08, 12.02], [-3.12, 9.11, 12.18], [-4.03, 7.13, 12.39], [-0.95, 12.58, 12.42], [0.95, 10.55, 12.59], [0.76, 12.29, 12.7], [-6.14, 8.45, 12.99], [-3.58, 11.65, 13.23], [-2.52, 13.52, 13.63], [-1.0, 9.25, 13.63], [-5.09, 15.93, 14.03], [-4.63, 4.18, 14.27], [-6.8, 8.01, 14.55], [-6.6, 6.27, 14.67], [-8.51, 8.31, 14.84], [-2.52, 2.85, 14.87], [-4.63, 13.38, 15.08], [-1.61, 12.35, 15.24], [-5.29, 14.96, 15.48], [3.12, 9.01, 15.72], [-3.97, 6.51, 15.88], [-5.54, 4.99, 16.09], [-1.42, 9.71, 16.12], [-0.95, 2.28, 16.29], [-2.27, 11.22, 16.4], [-3.58, 3.44, 16.69], [-4.44, 15.47, 16.93], [-0.01, 8.55, 17.33], [4.52, 8.55, 17.33], [-5.95, 6.92, 17.73], [-2.07, 11.99, 17.97], [2.27, 11.22, 18.25], [0.56, 10.82, 18.37], [3.12, 9.71, 18.54], [-4.03, 13.54, 18.57], [-8.51, 6.51, 18.78], [-1.42, 9.01, 18.94], [-6.79, 6.37, 19.18], [-3.23, 3.87, 19.39], [-6.08, 4.8, 19.51], [-1.0, 11.45, 19.76], [-3.98, 8.19, 19.87], [-5.13, 14.81, 19.91], [-5.33, 16.54, 20.03], [-3.05, 12.74, 20.34], [-6.6, 7.23, 20.69], [3.42, 9.25, 21.08], [-3.93, 4.97, 21.12], [0.72, 12.12, 21.97], [-10.71, 8.33, 21.64], [-3.68, 12.31, 21.92], [-3.67, 10.56, 22.01], [-2.53, 3.62, 21.96], [-9.0, 7.19, 22.36], [1.23, 9.39, 22.32], [-4.36, 7.85, 22.94], [0.98, 10.88, 23.16], [-2.47, 13.08, 22.97], [-0.66, 11.23, 24.04], [-2.45, 9.23, 23.46], [-3.56, 5.34, 24.12], [-6.42, 6.06, 24.15], [-4.59, 6.77, 24.4], [-10.06, 7.68, 24.14], [1.64, 10.86, 24.82], [-0.56, 3.62, 24.86], [-0.77, 4.94, 36.39], [-3.11, 4.72, 35.88], [-1.63, 2.91, 35.03], [-0.66, 5.01, 34.13], [-3.02, 4.76, 33.33], [-1.52, 2.97, 32.54], [-0.57, 5.06, 31.69], [-2.92, 4.81, 30.84], [-1.43, 2.98, 30.06], [-0.52, 5.12, 29.22], [-2.89, 4.88, 28.26], [-1.34, 3.08, 27.64], [-0.48, 5.24, 26.83], [-2.91, 4.95, 25.75], [-1.32, 8.83, 36.39], [-3.66, 8.6, 35.88], [-2.18, 6.79, 35.03], [-1.21, 8.89, 34.13], [-3.56, 8.65, 33.33], [-2.07, 6.85, 32.54], [-1.12, 8.95, 31.69], [-3.48, 8.7, 30.9], [-2.04, 6.91, 30.03], [-1.02, 8.97, 29.24], [-3.4, 8.75, 28.46], [-1.96, 6.96, 27.51], [-0.95, 9.02, 26.88], [-3.38, 8.82, 26.11], [1.98, 11.16, 36.39], [-0.36, 10.93, 35.88], [1.12, 9.12, 35.03], [2.08, 11.23, 34.13], [-0.27, 10.98, 33.33], [1.23, 9.19, 32.54], [2.18, 11.28, 31.69], [-0.17, 11.03, 30.84], [1.3, 9.22, 29.99], [-3.78, 2.77, 29.21], [-0.04, 11.05, 28.27], [1.43, 9.21, 27.49], [-3.66, 2.82, 26.85], [0.01, 10.95, 25.78], [-5.17, 10.38, 36.39], [-7.5, 10.16, 35.88], [-6.02, 8.35, 35.03], [-5.06, 10.45, 34.13], [-7.41, 10.2, 33.33], [-5.92, 8.41, 32.54], [-4.96, 10.5, 31.69], [-7.32, 10.26, 30.89], [-5.84, 8.46, 30.04], [-4.89, 10.55, 29.3], [-7.22, 10.31, 28.43], [-5.77, 8.52, 27.55], [-4.78, 10.56, 26.98], [-7.12, 10.34, 25.92], [-1.87, 12.71, 36.39], [-4.21, 12.49, 35.88], [-2.73, 10.68, 35.03], [-1.76, 12.78, 34.13], [-4.11, 12.53, 33.33], [-2.62, 10.74, 32.54], [-1.67, 12.83, 31.69], [-4.02, 12.58, 30.87], [-2.54, 10.79, 30.03], [-1.55, 12.85, 29.2], [-3.88, 12.61, 28.38], [-2.41, 10.83, 27.53], [-1.49, 12.88, 26.71], [-1.25, 12.97, 24.2], [-4.62, 6.5, 36.39], [-6.95, 6.27, 35.88], [-5.47, 4.46, 35.03], [-4.51, 6.56, 34.13], [-6.86, 6.32, 33.33], [-5.37, 4.52, 32.54], [-4.41, 6.62, 31.69], [-6.76, 6.35, 30.87], [-5.27, 4.57, 29.98], [-4.35, 6.65, 29.21], [-6.65, 6.4, 28.38], [-5.24, 4.61, 27.46], [-4.36, 6.76, 26.75], [-6.82, 6.51, 25.92], [-9.01, 11.94, 36.39], [0.74, 3.16, 35.88], [-9.87, 9.9, 35.03], [-8.9, 12.0, 34.13], [0.83, 3.21, 33.33], [-9.76, 9.96, 32.54], [-8.81, 12.05, 31.69], [0.93, 3.27, 30.83], [-9.67, 10.0, 30.03], [-8.75, 12.13, 29.27], [1.05, 3.36, 28.28], [-9.54, 10.03, 27.55], [-8.56, 12.12, 26.94], [-10.05, 11.39, 25.35], [-5.72, 14.27, 36.39], [-8.05, 14.04, 35.88], [-6.57, 12.23, 35.03], [-5.61, 14.33, 34.13], [-7.96, 14.09, 33.33], [-6.47, 12.29, 32.54], [-5.51, 14.39, 31.69], [-7.88, 14.17, 30.85], [-6.41, 12.35, 30.06], [-5.42, 14.43, 29.27], [-7.74, 14.24, 28.3], [-6.26, 12.37, 27.6], [-5.32, 14.46, 26.93], [-7.56, 13.95, 25.81], [-8.46, 8.05, 36.39], [-10.8, 7.83, 35.88], [-3.27, 14.56, 35.03], [-8.35, 8.12, 34.13], [-10.71, 7.87, 33.33], [-3.17, 14.62, 32.54], [-8.26, 8.17, 31.69], [-10.62, 7.92, 30.87], [-3.07, 14.63, 30.05], [-8.17, 8.19, 29.29], [-10.46, 7.94, 28.37], [-2.96, 14.67, 27.54], [-8.05, 8.25, 26.96], [-10.18, 7.91, 25.88], [2.52, 7.27, 36.39], [0.19, 7.05, 35.88], [1.67, 5.24, 35.03], [2.63, 7.34, 34.13], [0.28, 7.1, 33.33], [1.78, 5.3, 32.54], [2.73, 7.39, 31.69], [0.37, 7.15, 30.83], [1.82, 5.36, 29.96], [2.79, 7.42, 29.17], [0.48, 7.15, 28.16], [1.98, 5.4, 27.32], [3.12, 7.54, 26.77], [0.16, 7.26, 25.44], [-0.22, 1.06, 36.39], [3.49, 9.38, 35.88], [4.97, 7.57, 35.03], [-0.11, 1.12, 34.13], [3.58, 9.43, 33.33], [5.07, 7.63, 32.54], [-0.02, 1.18, 31.69], [3.66, 9.46, 30.87], [5.16, 7.7, 29.97], [0.11, 1.24, 29.15], [3.77, 9.51, 28.42], [5.4, 7.78, 27.42], [0.28, 1.37, 26.63], [3.93, 9.65, 26.02]], "largest_force_eV_per_A": 0.064}, "notes_on_the_results": {"warnings": ["Bi₄Ge₃O₁₂'s bare levels, and so the dipole, are those of its partly filled plane, and may be far from a real surface's. So may the line-up, where the crystals hardly bond.", "The joined cell has rearranged, moving an atom of Bi in Bi₄Ge₃O₁₂ by 2.6 Å and an atom of Al in NiAl by 3.3 Å, and another search could end elsewhere.", "The crystals have begun to react or mix, and the values include that. These atoms have lost at least half of their shortest bonds to their own crystal, and are bonded to the other: 2 Bi of Bi₄Ge₃O₁₂ (from O to Ni) and 2 Al of NiAl (from Ni to O).", "Alone, the slab of Bi₄Ge₃O₁₂ has rearranged, moving an atom of Ge by 1.2 Å. Its bare levels are that slab's, and the work is measured against it.", "The comparison with measurements had no search of the whole zone, and took every spin–orbit shift from r²SCAN, so it doesn't test how the edges of Bi₄Ge₃O₁₂ are found here."]}, "run_times": ["structure search with the learned potential PET-MAD and D3 (344 atoms): 3,507 s on 16 vCPUs (AMD EPYC).", "r²SCAN+rVV10 potentials and edges of a bulk crystal in our DFT code (38 atoms): 28 s on 16 vCPUs (AMD EPYC).", "HSE06 band edges of a bulk crystal in our DFT code (38 atoms): 45 s on 60 vCPUs (AMD EPYC).", "r²SCAN+rVV10 relaxation of a slab in our DFT code, 6 runs (154 to 344 atoms): 229 to 2,960 s each on 16 vCPUs (AMD EPYC, Intel Xeon).", "r²SCAN+rVV10 single point of a slab in our DFT code, 3 runs (344 atoms): 484 to 958 s each on 60 vCPUs (AMD EPYC).", "r²SCAN+rVV10 single point of a slab in our DFT code, 4 runs (154 to 190 atoms): 191 to 412 s each on 16 vCPUs (AMD EPYC, Intel Xeon).", "r²SCAN+rVV10 relaxation of a slab in our DFT code (344 atoms): 1,277 s on 60 vCPUs (AMD EPYC).", "r²SCAN+rVV10 relaxation of a slab in our DFT code, with no result as it stopped with an error, 2 runs: 637 to 796 s each on 16 vCPUs (Intel Xeon).", "HSE06 band edges of Bi₄Ge₃O₁₂, at listed points and over the zone, in our DFT code (38 atoms): 43 s on 16 vCPUs (AMD EPYC).", "HSE06 band edges of Bi₄Ge₃O₁₂ over the zone, without and with spin–orbit coupling, each started from r²SCAN, in our DFT code (38 atoms): 4,048 s on 16 vCPUs (Intel Xeon)."]}